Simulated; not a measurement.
{"reaction": "ZrHF3 + H2 → ZrH2F2 + HF", "what": "Hydrogenolysis in the gas: one H of H2 takes the place of F on Zr, and that leaves with the other.", "about": "One reaction of two uncharged molecules in the gas. The first is a precursor for atomic layer or chemical vapour deposition, a fragment of one or the product of its earlier exchanges, and the other a co-reactant, etchant, by-product or radical that it may meet. Such reactions run where doses overlap, and are only analogues of those on a surface. The reaction was listed by rule, so the same pair may react faster in another way, and its molecules may never have been made. Each is taken as a monomer, though some, such as BH3 and many of Al's, dimerise. Formulas show which atoms are joined, and no multiple bonds.", "method": {"program": "PySCF 2.15.1, in Gaussian basis sets with density fitting. Elements beyond Kr have scalar-relativistic core potentials, and lighter ones no relativity.", "search": "The learned potential OrbMol-v2 searched each molecule's shapes, conformers and spins. It sought the path from random guesses with the bonds half made, and by drawing the free molecules together, and followed each saddle down on both sides. Isomers of one complex are taken to interconvert freely.", "structures": "The lowest few forms of each molecule and the lowest path's saddles were relaxed in ωB97X-D3(BJ), in def2-TZVP with def2-SVP on C and H. So were that path's intermediates, and the reactants' complex and the deepest one where the potential binds them by over 34 kJ/mol, in one whole spin. That functional also gave the harmonic vibrations (by finite differences), the dipoles, the Mayer bond orders and the Hirshfeld charges, whose free atoms are spherical, spin-restricted Hartree–Fock ones.", "energies": "Single points on those structures in def2-TZVPD, with no counterpoise correction. ωB97M-V is the main method, and each molecule has the spin that is lowest in it. Open shells are unrestricted, and so is a singlet saddle, pair's complex or molecule with a partly filled d shell, where ωB97X-D3(BJ) finds that lower. Those states were tested for stability only in that functional, from which the others start. The d⁰ molecules of Cr, Ru and Os were tested too, unless a doubt says otherwise, but are taken as open shells only where all four functionals prefer that by 8 kJ/mol or more, since exact exchange favours it. Other singlet molecules are restricted and untested. r²SCAN has no exact exchange, and usually puts barriers too low. Spin–orbit coupling is left out, but for the levels of free O, OH and halogen atoms, which are from separate first-order PBE0 runs in our DFT code.", "CCSD(T)": "On restricted Hartree–Fock orbitals with a frozen core, in def2-TZVPP, plus MP2's change on going to def2-QZVPP. It isn't extrapolated to a complete basis. Transition metals' outer s and p shells, and the d shells of Ga to Br and In to I, are correlated in these valence bases with no counterpoise correction, which overbinds their saddles and complexes (by up to 26 kJ/mol, or 39%, in a few tests in MP2).", "thermal_terms": "Ideal gases at 1 bar, of rigid rotors with unscaled harmonic vibrations, each in one conformer. The entropy of modes under about 100 cm⁻¹ is damped by Grimme's formula. All the methods share these terms.", "rates": "Transition-state theory from the free reactants over each saddle, with Eckart's tunnelling. That is in series with their meeting, as hard spheres 5 Å across, and with the products' parting, by detailed balance with such a meeting (or for a single product, with its falling apart at kT/h). They're forward rates, in the limit of high pressure, with any complex in a steady state. An error of 10 kJ/mol changes one eightfold at 300 °C. The shared entropies' error can be tenfold too, and isn't in the spread."}, "known_errors": ["Against measurements on small molecules, ωB97M-V missed three of our five marks. Its reaction enthalpies are off by 7 kJ/mol on average (8%) in 27 cases with no transition metal, which passed, and by 20 (24%) in 14 with one, which missed. Its 16 rates of abstraction are off threefold on average, which passed. Its 12 other rates are off twentyfold, and their changes between like cases by 106%, which missed. The worst are its only two of transition metals: Ti(NMe2)4 with NH3 is ten million times too slow, for no known reason, and Fe(CO)4 with H2, which changes spin, 20,000 times too fast. Its 20 activation energies are off by 7 kJ/mol (42%), which missed. In that order CCSD(T), which lacks that Ti case, is off by 6%, 16%, elevenfold, eightfold and 21%. Four more cases have no calculated rate. Nearly all the rates are of silanes and germanes, and none is of Mo, W, Ru, Rh or Ir, nor of an exchange between centres, a silylation, an addition to an oxo or a transfer of O.", "In 47 random cases with a rate, most of them small, a separate search from other random starts gave one over ten times higher in 1 (2%), by 300,000 times, and over ten times lower in 2.", "DFT refines only the potential's lowest saddle for a stage, unless that fails. "], "molecules": {"ZrHF3": {"spin": "singlet", "reacting_bonds": ["Zr–F 1.90 Å, order 0.94"], "charges_e": ["Zr +0.95"], "dipole_D": 0.03, "symmetry_number": 3}, "H2": {"spin": "singlet", "reacting_bonds": ["H–H 0.76 Å, order 1.00"], "dipole_D": 0.0, "symmetry_number": 2}, "ZrH2F2": {"spin": "singlet", "reacting_bonds": ["Zr–H 1.85 Å, order 0.96"], "charges_e": ["Zr +0.87"], "dipole_D": 0.33, "symmetry_number": 2}, "HF": {"spin": "singlet", "reacting_bonds": ["H–F 0.93 Å, order 0.97"], "dipole_D": 1.9, "symmetry_number": 1}}, "reaction_enthalpy_at_298_K_kJ_mol": {"ωB97M-V": 219.4, "PW6B95-D3(BJ)": 222.3, "PBE0-D3(BJ)": 216.1, "r²SCAN-D4": 233.6, "CCSD(T)": 221.4, "range": "17.5 kJ/mol, 8% of their mean size", "signs": "agree"}, "of_which_zero_point_kJ_mol": 7.8, "reaction_entropy_at_298_K_J_mol_K": 23.7, "ωB97M-V_reaction_free_energy_at_1_bar_kJ_mol": {"100 °C": 210.6, "200 °C": 208.3, "300 °C": 206.3, "400 °C": 204.2}, "paths": [{"whole_spin": "singlet", "tries": 64, "path": "The lowest found. A lower one may exist.", "stages": [{"no_barrier": "On the potential the free products can fall together into the reactants' complex with no barrier. ωB97X-D3(BJ) single points at 22 places on that approach, from +0 to -231 kJ/mol over those molecules in their lowest spins, show none over 4 kJ/mol, though one between two of them wouldn't show, and that functional and basis tend to bind more than ωB97M-V does."}], "lowest_complexes_found": [{"what": "the products' complex", "enthalpy_over_the_free_reactants_at_298_K_kJ_mol": {"ωB97M-V": 183.1, "PW6B95-D3(BJ)": 188.5, "PBE0-D3(BJ)": 183.7, "r²SCAN-D4": 194.3, "range": "11.2 kJ/mol, 6% of their mean size", "signs": "agree"}, "entropy_at_298_K_J_mol_K": -94.6, "parting": ["Zr–F 2.46 Å, order 0.19", "H–H 3.32 Å, order 0.00"], "forming": ["Zr–H 1.85 Å, order 0.97", "H–F 0.94 Å, order 0.91"], "charge_on_the_first_reactants_atoms_e": -0.06}]}], "rates": {"no_saddle": "The methods enter only by the reaction's free energy, so their agreement says nothing of the rate's error.", "°C": [100, 200, 300, 400], "log10_rate_constant_cm3_per_molecule_and_s": {"ωB97M-V": [-38.8, -32.2, -28.0, -25.0], "PW6B95-D3(BJ)": [-39.2, -32.5, -28.2, -25.2], "PBE0-D3(BJ)": [-38.3, -31.9, -27.7, -24.7], "r²SCAN-D4": [-40.7, -33.8, -29.3, -26.1], "CCSD(T)": [-39.0, -32.4, -28.2, -25.2], "range": [2.4, 1.9, 1.6, 1.4]}, "ωB97M-V_log10_chance_per_collision": [-29.9, -23.5, -19.3, -16.3], "ωB97M-V_limited_at_300_°C_by": "the products' parting, so this is only a ceiling, and the need to line up can make the real rate far lower"}, "run_times": ["search over shapes, conformers and spins, with the learned potential OrbMol-v2, 4 runs (2 to 5 atoms): 12 to 17 s each on 4 vCPUs (AMD EPYC, Intel Xeon).", "ωB97X-D3(BJ) relaxations and vibrations, and single points in four functionals, in PySCF, 4 runs (2 to 5 atoms): 8 to 95 s each on 4 vCPUs (AMD EPYC, Intel Xeon).", "search for a reaction's path, with the learned potential OrbMol-v2 (7 atoms): 80 s on 16 vCPUs (Intel Xeon).", "ωB97X-D3(BJ) single points along a path, in PySCF (7 atoms): 86 s on 8 vCPUs (AMD EPYC).", "ωB97X-D3(BJ) relaxation of a complex, its vibrations, and single points in four functionals, in PySCF (7 atoms): 217 s on 8 vCPUs (AMD EPYC).", "CCSD(T) in a triple-zeta basis, and MP2 in that and a quadruple-zeta one, in PySCF (5 atoms): 114 s on 8 vCPUs (AMD EPYC).", "CCSD(T) in a triple-zeta basis, and MP2 in that and a quadruple-zeta one, in PySCF, 3 runs (2 to 5 atoms): 4 to 118 s each on 4 vCPUs (AMD EPYC)."]}